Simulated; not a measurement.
{"formula": "Mg3Cu4Zn2", "space_group": "C2/m", "property": "plasma frequency and Fermi velocity", "method": {"name": "r²SCAN", "program": "The DFT code and BoltzTraP2 26.3.1", "known_error": "In our tests on 28 metals, its plasma frequencies missed the measured ones by 13% in the median and were mostly too high, most of all in the magnets Fe and FeSn, at 1.7 and 2.6 times the measured."}, "notes": ["The sums over the Fermi surface are at 300 K, without spin–orbit coupling. The plasma frequency is Drude's, unscreened. All electrons are taken to have one mean free path λ, which isn't calculated. Correlations that make electrons heavier are left out."], "caution": "Some of these results are doubtful; see the notes after them.", "values": {"plasma_frequency_eV": 6.73, "rms_fermi_velocity_1e5_m_per_s": 8.27, "resistivity_times_mean_free_path_1e-16_ohm_m2": 9.82, "lowest_plasma_frequency_eV": 6.31, "highest_plasma_frequency_eV": 7.34, "resistivity_times_mean_free_path_along_best_axis_1e-16_ohm_m2": 8.46, "resistivity_times_mean_free_path_along_worst_axis_1e-16_ohm_m2": 11.0}, "structure": {"cell": {"a": 8.652, "b": 5.022, "c": 12.068, "beta": 90.13}, "sites": [["Mg", "4i", 0.1665, 0, 0.4587], ["Mg", "4i", 0.1683, 0, 0.2131], ["Mg", "4i", 0.4995, 0, 0.1271], ["Cu", "4e", 0.25, 0.25, 0], ["Cu", "4i", 0.3336, 0, 0.665], ["Cu", "8j", 0.0832, 0.2498, 0.666], ["Zn", "2a", 0, 0, 0], ["Zn", "2d", 0, 0.5, 0.5], ["Zn", "4i", 0.1706, 0, 0.8309]], "relaxed_in": "r²SCAN", "starting_structure": "a guess, made by putting other elements into another crystal's structure, and relaxing or resizing it with learned potentials"}, "ground_state": {"method": "r²SCAN", "program": "dft", "energy_above_hull_meV_per_atom": 0, "magnetic_order": "none"}, "notes_on_the_results": {"notes": ["The plasma frequency is 7.34 eV at 2° from c, 6.49 at 2° from the normal to the bc plane and 6.31 along b, with a root mean square of 6.73. On their own k-mesh, these sums have 0.37 states per eV and atom at the Fermi level.", "The resistivity times λ is 8.46 × 10⁻¹⁶ Ω m² along c, 10.4 normal to the bc plane and 11.0 along b, with a harmonic mean of 9.82.", "A check of the slopes at some points suggests that the interpolation makes the plasma frequency about 4% too low."]}, "run_times": {"this_property": ["r²SCAN single point with band energies, 33 runs (18 atoms, 192 k-points): from 23 s (bands at 213 k-points) to 1.7 min (bands at 763 k-points) on 16 vCPUs, summing to 34 min.", "BoltzTraP2, band interpolation and Boltzmann transport, 4 runs (18 atoms, 7 bands): from 9 s (213 irreducible k-points) to 21 s (1,587 irreducible k-points) on 4 vCPUs, summing to 52 s.", "BoltzTraP2, band interpolation and Boltzmann transport, 2 runs (18 atoms, 7 bands): 66 s (4,579 irreducible k-points) and 12 min (13,553 irreducible k-points) on 32 vCPUs.", "Together these used 16 vCPU-hours."]}}